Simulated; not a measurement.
{"material": "Pnnm In₄Se₃(010) on P4/nmm PrOBr(001)", "family": "junctions of semiconductors and insulators", "design": {"substrate": "PrOBr", "film": "In4Se3", "fit": 1}, "method": "One abrupt interface between two stoichiometric slabs in vacuum, at 0 K, with the film strained to the substrate. Indices are on the axes of each space group's standard setting. Each crystal was relaxed beforehand in r²SCAN+rVV10 in VASP. The learned potential PET-MAD ranked its faces and endings, and with D3 chose the arrangement, and but for magnetic metals and some other magnets set the film's thinning and inner displacements and each slab's far face, which DFT holds as they are. r²SCAN+rVV10 in our DFT code (PAW, 480 eV, dipole correction) relaxed up to 6 Å on each side of the interface, and the same atoms of each slab alone, for up to three pairs of endings. The values are those of the pair with the highest work of separation less the cost of its two cuts, which is the potential's less what the bare slabs gain in DFT. Band edges are those of the unstrained bulk crystals in HSE06, plus any spin–orbit shift from r²SCAN in VASP, lined up by the atoms' potentials in each slab's middle, and followed to the interface along any field there.", "check_against_measurements": {"summary": "The valence offsets were compared with published measurements on 103 pairs, whatever face was measured, and the conduction offsets on 40, many of them derived from measured gaps. They were 0.91 and 0.93 eV off (root mean square). Half of the valence offsets were within 0.38 eV, but 19 missed by over 1 eV, and the worst by 3.9 eV. Sorted afterwards, those with a face that is said to be made neutral by a partly filled plane, or with a warning of a field, did no better than predicting no change, and those with a gap of over 6 eV were about 1.2 eV off. The work and the dipole are unchecked. About a fifth of the library was added after this comparison: most of its magnets, ordered alloys and semimetals, every crystal of over 24 atoms, and those with Pr, Nd or a noble gas.", "properties": {"valence offset": {"bar": "missed, with a mean error in a change of 0.92 eV, against a bar of 0.35 and 1.76 for predicting no change", "least_change_taken_as_resolved": "0.95 eV"}, "conduction offset": {"bar": "missed, with a mean error in a change of 0.70 eV, against a bar of 0.35 and 1.42 for predicting no change", "least_change_taken_as_resolved": "0.95 eV"}}}, "warnings": ["The 4f electrons of Pr are held in the core, as for a trivalent atom, by pslibrary's PAW files with an added f projector that was set by agreement with VASP.", "In real PrOBr, 4f levels can lie inside this gap, which may then be narrower by over 1 eV, with a higher valence edge, and neither code has them.", "Only those faces of In₄Se₃ that have small cells were tried, so it may have one of lower energy.", "Nothing tests how far the two crystals would react in time, or whether this interface could be grown. Other faces, endings or oxygen contents can give very different values."], "substrate": {"formula": "PrOBr", "space_group": "P4/nmm", "lattice_lengths_A": [4.102, 4.102, 7.367], "face": "(001)", "cells_in_the_ending": 1, "outer_planes_before_relaxing": "Br, Pr at 1.5 Å, O₂ at 2.7 Å", "on_the_relaxed_bare_face": "each element's outermost atom lies at a depth of 0.0 Å for Br, 1.6 Å for Pr and 2.8 Å for O", "hse06_gap_eV": 5.38, "r2scan_rvv10_gap_without_spin_orbit_coupling_eV": 4.8, "spin_orbit_coupling_included": true, "bare_ionisation_energy_eV": 7.69, "bare_electron_affinity_eV": 2.32}, "film": {"formula": "In4Se3", "space_group": "Pnnm", "lattice_lengths_A": [12.372, 15.444, 4.085], "face": "(010)", "cells_in_the_ending": 1, "outer_planes_before_relaxing": "InSe, In at 1.7 Å, Se at 2.6 Å", "on_the_relaxed_bare_face": "each element's outermost atom lies at a depth of 0.0 Å for Se and 0.3 Å for In", "note": "The lattice lengths are the unstrained crystal's, and the bare levels the strained film's.", "hse06_gap_eV": 0.62, "r2scan_rvv10_gap_without_spin_orbit_coupling_eV": 0.45, "spin_orbit_coupling_included": true, "bare_ionisation_energy_eV": 4.85, "bare_electron_affinity_eV": 4.22}, "fit": "1 cell of In₄Se₃(010) on 3 of PrOBr(001), with [001] along [100], in 50.5 Å² and 96 atoms; the film is strained by +0.4% and −0.5% in the plane and +0.3% along its normal", "values": {"valence_offset_eV": 2.62, "conduction_offset_eV": -2.14, "work_of_separation_J_per_m2": 0.25, "shortest_distance_across_A": 3.39, "interface_dipole_eV": -0.23, "alignment": "straddling (type I), with the lower conduction edge in In₄Se₃ and the higher valence edge in In₄Se₃"}, "standard_errors": {}, "definitions": {"valence_offset_eV": "The film's valence edge less the substrate's.", "conduction_offset_eV": "The film's conduction edge less the substrate's.", "work_of_separation_J_per_m2": "The energy to part the interface into two relaxed slabs, with the film still strained.", "shortest_distance_across_A": "The shortest distance between an atom of the substrate and one of the film.", "interface_dipole_eV": "How far joining raises the film's levels against the substrate's, from where a common vacuum level puts them."}, "search": ["the learned potential PET-MAD, with D3's dispersion, relaxed 32 placings, and has a work of separation of 0.27 J/m² for this one", "PrOBr ends, before relaxing and in one cell of its face, in Br, Pr at 1.5 Å, O₂ at 2.7 Å", "In₄Se₃ ends, before relaxing and in one cell of its face, in InSe, In at 1.7 Å, Se at 2.6 Å", "the potential has no spin, and was given La in place of Pr"], "other_endings": [], "bonding": "shortest distance across 3.39 Å (In–Br, the film's atom first); contacts within 1.17 times their covalent radii and 0.7 Å of both atoms' shortest: Se–Pr 2.0 per nm² at 3.57 Å", "structure": {"cell_A": [[4.102, 0.0, 0.0], [0.0, 12.307, 0.0], [0.0, 0.0, 61.44]], "symbols": "Br Pr O O Pr Br Br Pr O O Pr Br Br Pr O O Pr Br Br Pr O O Pr Br Br Pr O O Pr Br Br Pr O O Pr Br Br Pr O O Pr Br Br Pr O O Pr Br Br Pr O O Pr Br In Se In Se In In Se Se In In Se In Se In In Se In Se In In Se Se In In Se In Se In In Se In Se In In Se Se In In Se In Se In", "substrate_atoms": 54, "positions_from_the_learned_potential_A": [[2.05, 0.0, 6.79], [0.0, 2.05, 8.39], [0.01, 0.0, 9.61], [2.06, 2.05, 9.6], [2.05, 0.0, 10.82], [0.0, 2.05, 12.33], [2.05, 0.0, 14.35], [0.0, 2.05, 15.84], [0.0, 0.0, 17.02], [2.05, 2.05, 17.02], [2.05, 0.0, 18.21], [0.0, 2.05, 19.7], [2.05, 0.0, 21.71], [4.1, 2.07, 23.24], [0.0, 12.29, 24.4], [2.05, 2.07, 24.46], [2.05, 12.27, 25.6], [4.1, 1.93, 27.17], [2.05, 4.1, 6.79], [0.0, 6.15, 8.39], [0.01, 4.1, 9.61], [2.06, 6.15, 9.6], [2.05, 4.1, 10.82], [0.0, 6.15, 12.33], [2.05, 4.1, 14.35], [0.0, 6.15, 15.84], [0.0, 4.1, 17.02], [2.05, 6.15, 17.02], [2.05, 4.1, 18.21], [0.0, 6.15, 19.7], [2.05, 4.1, 21.71], [4.1, 6.15, 23.23], [0.0, 4.11, 24.5], [2.05, 6.15, 24.45], [2.05, 4.13, 25.71], [4.1, 6.28, 27.25], [2.05, 8.21, 6.79], [0.0, 10.25, 8.39], [0.01, 8.21, 9.61], [2.06, 10.26, 9.6], [2.05, 8.21, 10.82], [0.0, 10.26, 12.33], [2.05, 8.2, 14.35], [0.0, 10.26, 15.84], [0.0, 8.2, 17.02], [2.05, 10.26, 17.02], [2.05, 8.2, 18.21], [0.0, 10.26, 19.7], [2.05, 8.2, 21.71], [4.1, 10.24, 23.17], [0.0, 8.21, 24.42], [2.05, 10.24, 24.41], [2.05, 8.22, 25.64], [4.1, 10.28, 27.27], [4.1, 7.32, 54.3], [4.1, 10.19, 54.65], [2.05, 10.45, 53.03], [2.05, 7.89, 52.0], [2.05, 11.81, 50.61], [4.1, 7.9, 50.18], [2.05, 4.23, 50.13], [4.1, 10.44, 49.37], [2.05, 1.84, 49.06], [0.0, 5.46, 48.85], [0.0, 1.67, 47.31], [2.05, 10.77, 46.97], [2.05, 7.86, 46.94], [4.1, 4.22, 46.38], [4.1, 7.75, 45.27], [2.05, 4.12, 44.7], [2.05, 1.22, 44.65], [0.0, 10.3, 44.32], [4.1, 6.28, 42.92], [2.05, 10.16, 42.58], [4.1, 1.53, 42.25], [2.05, 7.68, 41.63], [4.09, 4.01, 41.31], [2.05, 0.11, 40.96], [2.04, 4.15, 39.56], [4.1, 7.37, 39.23], [4.1, 10.28, 39.19], [2.05, 1.6, 38.62], [2.05, 10.38, 37.51], [4.1, 1.71, 36.94], [4.1, 4.61, 36.9], [2.04, 7.83, 36.58], [2.05, 11.62, 35.04], [4.09, 8.01, 34.83], [2.05, 4.31, 34.52], [4.1, 10.39, 33.76], [2.05, 1.76, 33.73], [4.1, 5.67, 33.28], [4.1, 1.75, 31.94], [4.1, 4.29, 30.87], [2.05, 3.9, 29.32], [2.05, 0.94, 29.73]], "relaxed_positions_A": [[2.05, 0.0, 6.79], [0.0, 2.05, 8.39], [0.01, 0.0, 9.61], [2.06, 2.05, 9.6], [2.05, 0.0, 10.82], [0.0, 2.05, 12.33], [2.05, 0.0, 14.35], [0.0, 2.05, 15.84], [0.0, 0.0, 17.02], [2.05, 2.05, 17.02], [2.05, 0.0, 18.21], [0.0, 2.05, 19.7], [2.05, 0.0, 21.71], [4.1, 2.07, 23.25], [-0.0, 12.3, 24.37], [2.05, 2.07, 24.44], [2.05, 12.27, 25.54], [4.1, 1.89, 27.13], [2.05, 4.1, 6.79], [0.0, 6.15, 8.39], [0.01, 4.1, 9.61], [2.06, 6.15, 9.6], [2.05, 4.1, 10.82], [0.0, 6.15, 12.33], [2.05, 4.1, 14.35], [0.0, 6.15, 15.84], [0.0, 4.1, 17.02], [2.05, 6.15, 17.02], [2.05, 4.1, 18.21], [0.0, 6.15, 19.7], [2.05, 4.1, 21.71], [4.1, 6.14, 23.24], [-0.0, 4.11, 24.49], [2.05, 6.14, 24.43], [2.05, 4.13, 25.67], [4.1, 6.3, 27.19], [2.05, 8.21, 6.79], [0.0, 10.25, 8.39], [0.01, 8.21, 9.61], [2.06, 10.26, 9.6], [2.05, 8.21, 10.82], [0.0, 10.26, 12.33], [2.05, 8.2, 14.35], [0.0, 10.26, 15.84], [0.0, 8.2, 17.02], [2.05, 10.26, 17.02], [2.05, 8.2, 18.21], [0.0, 10.26, 19.7], [2.05, 8.2, 21.71], [4.1, 10.24, 23.17], [-0.0, 8.21, 24.38], [2.05, 10.24, 24.37], [2.05, 8.21, 25.57], [4.1, 10.27, 27.19], [4.1, 7.35, 54.26], [4.1, 10.22, 54.62], [2.05, 10.48, 52.99], [2.05, 7.92, 51.96], [2.05, 11.85, 50.57], [4.1, 7.94, 50.15], [2.06, 4.27, 50.1], [4.1, 10.48, 49.34], [2.05, 1.88, 49.02], [0.0, 5.5, 48.81], [0.0, 1.71, 47.28], [2.05, 10.81, 46.94], [2.05, 7.89, 46.91], [4.1, 4.26, 46.34], [4.1, 7.79, 45.23], [2.05, 4.16, 44.67], [2.05, 1.25, 44.61], [0.0, 10.34, 44.29], [4.1, 6.31, 42.89], [2.05, 10.19, 42.54], [4.1, 1.57, 42.22], [2.05, 7.72, 41.59], [4.1, 4.05, 41.27], [2.05, 0.15, 40.93], [2.05, 4.19, 39.53], [4.1, 7.4, 39.19], [4.1, 10.32, 39.15], [2.05, 1.64, 38.59], [2.05, 10.42, 37.47], [4.1, 1.75, 36.91], [4.1, 4.65, 36.87], [2.05, 7.87, 36.54], [2.05, 11.61, 34.98], [4.1, 8.02, 34.8], [2.05, 4.3, 34.46], [4.1, 10.39, 33.69], [2.05, 1.76, 33.68], [4.1, 5.68, 33.23], [4.1, 1.76, 31.88], [4.1, 4.29, 30.82], [2.05, 3.9, 29.24], [2.05, 0.98, 29.67]], "largest_force_eV_per_A": 0.077}, "run_times": ["structure search with the learned potential PET-MAD and D3 (96 atoms): 222 s on 16 vCPUs (AMD EPYC).", "r²SCAN+rVV10 potentials and edges of a bulk crystal in our DFT code, 2 runs (6 to 28 atoms): 11 s each on 16 vCPUs (AMD EPYC).", "HSE06 band edges of a bulk crystal in our DFT code (6 atoms): 23 s on 16 vCPUs (AMD EPYC).", "HSE06 band edges of a bulk crystal in our DFT code (28 atoms): 13 s on 60 vCPUs (AMD EPYC).", "r²SCAN+rVV10 relaxation of a slab in our DFT code, 3 runs (42 to 96 atoms): 92 to 418 s each on 16 vCPUs (Intel Xeon).", "r²SCAN+rVV10 single point of a slab in our DFT code, 3 runs (42 to 96 atoms): 57 to 238 s each on 16 vCPUs (Intel Xeon)."]}